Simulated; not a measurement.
{"series": "Local modes of N_S–v_S(-1) across hosts", "what_changes": "the host", "about": "These values are gathered from the members' own records, and the series may have further members that aren't given here. A pair of members is compared in the methods that have both. The methods disagree on it if two put it in opposite orders, each by more than any stated margin, and it's otherwise too close to tell if one is within that margin. Signs are counted likewise. A percentage is null where the mean size is within the margin. Agreement between methods doesn't show that they're right.", "quantities": [{"quantity": "the harmonic wavenumber of the highest local vibrational mode of the defect's light atoms and their neighbours, in cm⁻¹", "methods_and_checks": ["Plane-wave PAW DFT in VASP, by finite displacements, in cells of 64 to 224 sites. Each method relaxes the defect itself, on one fixed lattice. A mode counts as local only outside the host's phonon bands, so a defect with none may still vibrate faster than one whose mode lies in a gap between them. Another method's value is for the mode that is highest in r²SCAN, though it may not be that method's own highest. It's r²SCAN's value times their ratio, which may be from a smaller cell or fewer k-points. A small v is a vacancy. For modes of heavier atoms, r²SCAN passed a check against 45 measured lines in semiconductors, with none in an oxide. It found no mode for one. Its harmonic values of the rest were 2.0% off on average and 9% at worst, and its changes between defects in one host were 8% off, with the right sign in 269 of the 270 that were over 3%. HSE06 was about 2% off, and PBEsol and RPBE 3 to 4% too low."], "members": [{"member": "bulk 2H-MoS₂", "note": "In r²SCAN it lies 38% above the host's phonon bands. The light atom with the largest share is N (93%), which is nearest to Mo at 1.94 Å and Mo at 1.94 Å.", "r²SCAN": 657.0, "HSE06": 649.0, "PBEsol": 658.0, "RPBE": 648.0}, {"member": "bulk 2H-WS₂", "note": "In r²SCAN it lies 37% above the host's phonon bands. The light atom with the largest share is N (93%), which is nearest to W at 1.99 Å and W at 2.02 Å.", "r²SCAN": 617.0, "HSE06": 625.0, "PBEsol": 607.0, "RPBE": 597.0}], "agreement": {"margin": 10.0, "all methods": {"on_each_member's_sign": {"agree": 2, "disagree": 0}, "on_each_pair's_order": {"agree": 1, "disagree": 0}}, "HSE06 against r²SCAN": {"on_each_member's_sign": {"agree": 2, "disagree": 0}, "on_each_pair's_order": {"agree": 1, "disagree": 0}, "mean_difference": 0.0, "mean_absolute_difference_as_percent_of_the_mean_size": 1.3, "mean_absolute_difference_in_changes_between_members_as_percent_of_their_mean_size": 40.0}, "PBEsol against r²SCAN": {"on_each_member's_sign": {"agree": 2, "disagree": 0}, "on_each_pair's_order": {"agree": 1, "disagree": 0}, "mean_difference": -4.5, "mean_absolute_difference_as_percent_of_the_mean_size": 0.9, "mean_absolute_difference_in_changes_between_members_as_percent_of_their_mean_size": 27.5}, "RPBE against r²SCAN": {"on_each_member's_sign": {"agree": 2, "disagree": 0}, "on_each_pair's_order": {"agree": 1, "disagree": 0}, "mean_difference": -14.5, "mean_absolute_difference_as_percent_of_the_mean_size": 2.3, "mean_absolute_difference_in_changes_between_members_as_percent_of_their_mean_size": 27.5}}}]}